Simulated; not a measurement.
{"property": "how strain changes a point defect's energies", "host": "wurtzite AlN", "formula": "AlN", "defect": "Ge on a site of Al paired with Zr on a site of Al", "symbol": "Ge_Al–Zr_Al", "method": "Plane-wave PAW DFT, in a supercell of 300 sites with one k-point at Γ, Gaussian smearing of 0.01 eV and no symmetry, at 0 K and without vibrations, dispersion or spin–orbit coupling. Each charge starts from its own lowest site, structure and spin, which a search of many sites, rebonded shapes and random moves had found in r²SCAN and HSE06, without strain and with an older build. HSE06 relaxed the atoms to 0.005 eV/Å without strain, and to 0.01 at each strain of the series. DD-r²SCAN and r²SCAN each moved the atoms again, without strain. Each method has its own lattice and elastic constants, and its cutoff's middle is 510 eV in HSE06, 570 eV in DD-r²SCAN and 570 eV in r²SCAN. DD-r²SCAN is a dielectric-dependent global hybrid on r²SCAN, whose 23.6% of exact exchange is the inverse of r²SCAN's optical permittivity. G₀W₀ gives only the slope of the host's gap, on r²SCAN's orbitals and lattice and among 6×6×2 k-points, and warned that its gap or screening isn't converged. Each relaxed cell was searched for lower electronic states, with an open shell's net spin held. A strained one starts from the unstrained structure and magnetic order, so another form may come lower under strain. Dipoles come from the stress less the perfect supercell's, averaged over the defect's own symmetry. Charged formation energies have Kumagai and Oba's correction, with r²SCAN's static permittivity and its slope in the strain. Their dipoles take the band edge's own slope, in place of the program's estimated offset.", "known_error": "Against measurements, and as a share of their mean size, HSE06 missed the volumes of 12 dopants in Si, Ge, GaAs and diamond by 20% on average, the pressure shifts of 16 levels in Si, Ge, GaAs and InP by 19%, and the traceless dipoles of 6 defects in Si and diamond by 26%, with every clear sign right. Most of those levels' shifts are largely the band's own. No other host was checked, and so no oxide or nitride.", "definitions": "Strain and stress are positive in tension. The conventional cell's a lies along x and its b in the plane of x and y, and tensors are listed as xx, yy, zz, yz, xz and xy. The elastic dipole is minus the formation energy's slope in the strain, with the atoms' chemical potentials fixed. The relaxation volume is that energy's slope in the pressure, where 1 Å³ is 6.24 meV/GPa. It's the crystal's change of volume at a fixed number of sites. An atom's listed neighbours are only its nearest, and may leave out bonds that are over about a tenth longer. A charged defect's values depend on where its electrons go, and have the Fermi level tied to the valence band's top unless they name the conduction band. Where a strain splits either edge, dipoles and slopes take its mean, while the series takes the highest valence state and the lowest conduction one. Under biaxial strain the crystal is a film on the named plane with a free face, and under uniaxial stress a bar along the named direction with free sides, both by linear elasticity. Slopes are for the printed orientation under each equivalent plane or direction. The series takes at each sign the one that lowers the energy most, as if the defect could turn. Each charge is oriented and turned by itself, so the difference of two charges' printed slopes needn't be a level's. The values hold only for the printed form and its copies under the host's symmetry. Any form on an unlike site or along an unlike bond (basal instead of along c, or the reverse) wasn't strained, though it can lie close in energy and have slopes of the other sign.", "notes": ["At the charge +2: In the search this pair lay above its separated parts at every Fermi level, so it isn't bound, and would last only while they can't move.", "By the search it can also take the charge -2, at which it wasn't strained."], "host_crystal": {"space_group": "P6_3mc", "a_b_c_Å": {"HSE06": [3.105, 3.105, 4.968], "DD-r²SCAN": [3.094, 3.094, 4.951], "r²SCAN": [3.107, 3.107, 4.979]}, "volume_per_atom_Å3": {"HSE06": 10.37, "DD-r²SCAN": 10.26, "r²SCAN": 10.41}, "bulk_modulus_GPa": {"HSE06": 212, "DD-r²SCAN": 220, "r²SCAN": 210}, "elastic_constants_in_HSE06_GPa": {"C11": 406, "C12": 140, "C13": 110, "C33": 381, "C44": 123, "C66": 133}, "band_gap_eV": {"HSE06": 5.62, "DD-r²SCAN": 6.79, "r²SCAN": 4.91}, "gap_under_pressure_meV_per_GPa": {"HSE06": 43.7, "DD-r²SCAN": 43.8, "r²SCAN": 42.1, "G₀W₀": 47.5}, "dipole_to_add_per_unit_charge_for_the_conduction_band_in_HSE06_eV": [12.2, 12.2, 4.4, 0.0, 0.0, 0.0]}, "states": [{"charge": 2, "net_spin_μB": 0, "structure_in_HSE06": {"point_group_within_0.1_Å": "1", "in_words": "One Ge has 4 N at 1.84 to 1.87 Å, and lies on a site of Al, which in the perfect crystal has 4 neighbours at a mean 1.89 Å. One Zr has 4 N at 2.01 to 2.07 Å, and lies on a site of Al, which in the perfect crystal has 4 neighbours at a mean 1.89 Å.", "nearest_atoms_Å": ["Ge -0.80 -1.39 0.05", "Zr 0.80 1.39 -0.05", "N -2.32 -2.24 -0.55", "N -0.91 0.36 -0.59", "N -0.76 -1.33 1.92", "N 0.77 -2.20 -0.54", "N 0.80 3.33 -0.60", "N 2.48 0.40 -0.59", "N 0.79 1.37 2.00"]}, "Bader_charges_and_volumes_in_HSE06": "Ge +2.12 e and 8.2 Å³; Zr +2.36 e and 11.2 Å³; the perfect host's Al +2.48 e and 3.7 Å³; the perfect host's N -2.48 e and 17.0 Å³", "elastic_dipole_eV": {"HSE06": [7.4, 8.2, 20.0, 0.0, 0.1, 0.8], "DD-r²SCAN": [7.8, 8.6, 20.5, 0.0, 0.1, 0.8], "r²SCAN": [7.8, 8.6, 21.0, 0.0, 0.1, 0.7]}, "relaxation_volume_Å3": {"HSE06": 9.4, "DD-r²SCAN": 9.3, "r²SCAN": 9.9}, "relaxation_volume_with_the_Fermi_level_at_the_conduction_band_Å3": {"HSE06": 23.4, "DD-r²SCAN": 23.4, "r²SCAN": 23.4}, "slopes_of_the_formation_energy": {"meV_per_%_of_biaxial_strain": {"(0 0 1)": {"HSE06": -41, "DD-r²SCAN": -48, "r²SCAN": -48}}, "meV_per_%_of_strain_under_uniaxial_stress": {"[1 0 0]": {"HSE06": -9, "DD-r²SCAN": -12, "r²SCAN": -13}, "[1 1 0]": {"HSE06": -25, "DD-r²SCAN": -29, "r²SCAN": -28}, "[0 1 0]": {"HSE06": -8, "DD-r²SCAN": -11, "r²SCAN": -11}}}}, {"charge": 0, "net_spin_μB": 0, "structure_in_HSE06": {"point_group_within_0.1_Å": "m", "in_words": "One Zr has 4 N at 2.00 to 2.13 Å and 1 Ge at 2.78 Å, and lies 0.19 Å from a site of Al, which in the perfect crystal has 4 neighbours at a mean 1.89 Å. One Ge has 3 N at 1.95 to 1.97 Å and 1 Zr at 2.78 Å, and lies on a site of Al, which in the perfect crystal has 4 neighbours at a mean 1.89 Å. One N lies between the sites, with 2 Al at 1.80 Å, 1 Zr at 2.00 Å and 1 Al at 2.00 Å. A site of N, which in the perfect crystal has 4 neighbours at a mean 1.89 Å, is empty, with 1 Zr at 1.72 Å, 1 Ge at 1.88 Å and 2 Al at 2.08 Å from its middle.", "nearest_atoms_Å": ["Ge 0.21 0.12 -1.74", "N 0.58 0.33 1.03", "Zr -1.11 -0.64 0.58", "Al 2.03 -0.73 0.90", "Al 0.39 2.12 0.90", "N 1.85 -0.70 -2.40", "N 0.32 1.95 -2.40", "N -1.36 -0.79 -2.52", "Al 0.41 0.23 3.02", "N -2.88 0.28 0.05", "N -1.20 -2.63 0.05", "N -1.27 -0.73 2.71"]}, "Bader_charges_and_volumes_in_HSE06": "Zr +2.31 e and 11.2 Å³; Ge +1.10 e and 13.5 Å³; N -2.24 e and 14.2 Å³", "elastic_dipole_eV": {"HSE06": [18.2, 19.3, 21.3, 3.7, 6.5, -1.0], "DD-r²SCAN": [19.0, 20.1, 22.2, 4.0, 7.0, -1.0], "r²SCAN": [18.6, 19.7, 21.5, 3.8, 6.5, -0.9]}, "relaxation_volume_Å3": {"HSE06": 14.9, "DD-r²SCAN": 14.9, "r²SCAN": 15.3}, "slopes_of_the_formation_energy": {"meV_per_%_of_biaxial_strain": {"(0 0 1)": {"HSE06": -252, "DD-r²SCAN": -266, "r²SCAN": -265}}, "meV_per_%_of_strain_under_uniaxial_stress": {"[1 0 0], [1 1 0]": {"HSE06": -82, "DD-r²SCAN": -87, "r²SCAN": -88}, "[0 1 0]": {"HSE06": -104, "DD-r²SCAN": -109, "r²SCAN": -109}}}}, {"charge": -1, "net_spin_μB": 1, "structure_in_HSE06": {"point_group_within_0.04_Å": "m", "in_words": "One Ge has 3 N at 1.98 to 2.00 Å and 1 Zr at 2.60 Å, and lies on a site of Al, which in the perfect crystal has 4 neighbours at a mean 1.89 Å. One Zr has 3 N at 2.01 to 2.13 Å, 1 N at 2.29 Å and 1 Ge at 2.60 Å, and lies 0.36 Å from a site of Al, which in the perfect crystal has 4 neighbours at a mean 1.89 Å. One N lies between the sites, with 2 Al at 1.79 Å, 1 Al at 1.96 Å and 1 Zr at 2.01 Å. A site of N, which in the perfect crystal has 4 neighbours at a mean 1.89 Å, is empty, with 1 Zr at 1.61 Å, 1 Ge at 1.85 Å and 2 Al at 2.08 Å from its middle. The largest moments, in μB, are 0.46 on Zr and 0.11 on Ge.", "nearest_atoms_Å": ["Ge -0.19 0.11 -1.69", "Zr 1.07 -0.62 0.46", "N -0.58 0.34 1.07", "Al -2.00 -0.75 0.92", "Al -0.35 2.10 0.92", "Al -0.36 0.21 3.02", "N -1.84 -0.71 -2.40", "N -0.31 1.95 -2.40", "N 1.40 -0.81 -2.46", "N 2.98 0.27 0.08", "N 1.26 -2.71 0.08", "N 1.29 -0.74 2.73"]}, "Bader_charges_and_volumes_in_HSE06": "Ge +0.96 e and 13.7 Å³; Zr +2.01 e and 12.2 Å³; N -2.27 e and 14.1 Å³", "elastic_dipole_eV": {"HSE06": [24.6, 24.7, 15.7, 2.9, -5.1, 0.1], "DD-r²SCAN": [25.6, 25.8, 16.5, 3.2, -5.5, 0.1], "r²SCAN": [24.9, 25.0, 15.7, 3.0, -5.2, 0.1]}, "relaxation_volume_Å3": {"HSE06": 16.1, "DD-r²SCAN": 16.2, "r²SCAN": 16.4}, "relaxation_volume_with_the_Fermi_level_at_the_conduction_band_Å3": {"HSE06": 9.1, "DD-r²SCAN": 9.1, "r²SCAN": 9.7}, "slopes_of_the_formation_energy": {"meV_per_%_of_biaxial_strain": {"(0 0 1)": {"HSE06": -403, "DD-r²SCAN": -421, "r²SCAN": -412}}, "meV_per_%_of_strain_under_uniaxial_stress": {"[1 0 0], [0 1 0]": {"HSE06": -142, "DD-r²SCAN": -149, "r²SCAN": -146}, "[1 1 0]": {"HSE06": -145, "DD-r²SCAN": -151, "r²SCAN": -148}}}}], "levels": [{"transition": "(+2/0)", "notes": ["These charges' lowest forms are different centres, on unlike sites, along unlike axes or with their parts exchanged. So this level and its shifts hold only if the defect can move from one to the other."], "above_the_valence_band_eV": {"HSE06": 3.89, "DD-r²SCAN": 4.46, "r²SCAN": 3.28}, "growth_of_its_distance_from_the_valence_band_meV_per_GPa": {"HSE06": 17, "DD-r²SCAN": 17, "r²SCAN": 17}, "growth_of_its_distance_from_the_conduction_band_meV_per_GPa": {"HSE06": 26, "DD-r²SCAN": 26, "r²SCAN": 25}}, {"transition": "(0/-1)", "above_the_valence_band_eV": {"HSE06": 4.46, "DD-r²SCAN": 4.98, "r²SCAN": 3.87}, "growth_of_its_distance_from_the_valence_band_meV_per_GPa": {"HSE06": 7, "DD-r²SCAN": 8, "r²SCAN": 7}, "growth_of_its_distance_from_the_conduction_band_meV_per_GPa": {"HSE06": 36, "DD-r²SCAN": 36, "r²SCAN": 36}}], "agreement_of_the_methods": "Each of the defect's volumes and slopes has 3 methods. Of the 19 that aren't close to zero, they agree on every sign, and their range is a median 5% of the largest size. They agree on the order of the charges' volumes.", "series_in_HSE06": {"hydrostatic_pressure": {"volume_change_%": [-1.5, 0.0, 1.5], "pressure_GPa": [3.27, 0.0, -3.08], "band_gap_eV": [5.761, 5.623, 5.485], "charge_+2": {"change_in_formation_energy_meV": [190, 0, -181], "the_same_at_the_conduction_band_meV": [466, 0, -456], "mean_distance_from_Ge_to_its_4_nearest_N_Å": [1.854, 1.862, 1.87], "mean_distance_from_Zr_to_its_4_nearest_N_Å": [2.032, 2.039, 2.045]}, "charge_0": {"change_in_formation_energy_meV": [299, 0, -293], "mean_distance_from_Zr_to_its_4_nearest_N_Å": [2.061, 2.066, 2.072], "mean_distance_from_Ge_to_its_3_nearest_N_Å": [1.945, 1.955, 1.965]}, "charge_-1": {"change_in_formation_energy_meV": [321, 0, -316], "mean_distance_from_Ge_to_its_3_nearest_N_Å": [1.973, 1.984, 1.994], "mean_distance_from_Zr_to_its_3_nearest_N_Å": [2.084, 2.091, 2.098]}, "(+2/0)_between_different_centres_above_the_valence_band_eV": [3.94, 3.885, 3.83], "(0/-1)_above_the_valence_band_eV": [4.484, 4.462, 4.439]}, "biaxial_strain_on_(0 0 1)": {"strain_%": [-2.0, -1.0, 0.0, 1.0, 2.0], "stress_GPa": [-10.51, -5.05, 0.0, 4.65, 8.92], "volume_change_per_unit_strain": 1.42, "band_gap_eV": [6.014, 5.84, 5.623, 5.405, 5.189], "rise_of_the_valence_top_beyond_its_mean_slope_meV": [28, -2, 0, -4, -15], "charge_+2": {"change_in_formation_energy_meV": [127, 34, 0, -50, -115], "the_same_at_the_conduction_band_meV": [910, 469, 0, -485, -982], "mean_distance_from_Ge_to_its_4_nearest_N_Å": [1.849, 1.855, 1.862, 1.869, 1.876], "mean_distance_from_Zr_to_its_4_nearest_N_Å": [2.022, 2.03, 2.039, 2.048, 2.057]}, "charge_0": {"change_in_formation_energy_meV": [493, 249, 0, -256, -518], "mean_distance_from_Zr_to_its_4_nearest_N_Å": [2.047, 2.057, 2.066, 2.077, 2.088], "mean_distance_from_Ge_to_its_3_nearest_N_Å": [1.929, 1.942, 1.955, 1.969, 1.984]}, "charge_-1": {"change_in_formation_energy_meV": [768, 403, 0, -402, -801], "mean_distance_from_Ge_to_its_3_nearest_N_Å": [1.953, 1.968, 1.984, 2.001, 2.02], "mean_distance_from_Zr_to_its_3_nearest_N_Å": [2.064, 2.077, 2.091, 2.106, 2.121]}, "(+2/0)_between_different_centres_above_the_valence_band_eV": [4.068, 3.993, 3.885, 3.782, 3.684], "(0/-1)_above_the_valence_band_eV": [4.738, 4.616, 4.462, 4.316, 4.179]}, "uniaxial_stress_along_[1 0 0]_unless_another_is_named": {"strain_%": [-1.0, 0.0, 1.0], "stress_GPa": [-3.53, 0.0, 3.35], "volume_change_per_unit_strain": 0.51, "band_gap_eV": [5.698, 5.623, 5.544], "charge_+2": {"direction": ["[0 1 0]", null, "[1 1 0]"], "change_in_formation_energy_meV": [6, 0, -29], "the_same_at_the_conduction_band_meV": [157, 0, -186], "mean_distance_from_Ge_to_its_4_nearest_N_Å": [1.859, 1.862, 1.863], "mean_distance_from_Zr_to_its_4_nearest_N_Å": [2.036, 2.039, 2.042]}, "charge_0": {"direction": ["[1 0 0]", null, "[0 1 0]"], "change_in_formation_energy_meV": [78, 0, -107], "mean_distance_from_Zr_to_its_4_nearest_N_Å": [2.063, 2.066, 2.071], "mean_distance_from_Ge_to_its_3_nearest_N_Å": [1.95, 1.955, 1.959]}, "charge_-1": {"direction": ["[1 0 0]", null, "[1 1 0]"], "change_in_formation_energy_meV": [138, 0, -148], "mean_distance_from_Ge_to_its_3_nearest_N_Å": [1.977, 1.984, 1.988], "mean_distance_from_Zr_to_its_3_nearest_N_Å": [2.087, 2.091, 2.097]}, "(+2/0)_between_different_centres_above_the_valence_band_eV": [3.921, 3.885, 3.846], "(0/-1)_above_the_valence_band_eV": [4.522, 4.462, 4.421]}}, "run_times": ["HSE06 relaxation and search for lower states of the perfect supercell, in the DFT code (300 atoms): 30 s on one H100.", "HSE06 relaxation and search for lower states, in the DFT code, 3 runs (300 atoms): 36 to 53 s each on one H100.", "HSE06 relaxations and searches for lower states under strain of the perfect supercell, in the DFT code, 5 runs (300 atoms): 50 to 97 s each on one H200.", "HSE06 relaxations and searches for lower states under strain, in the DFT code, 3 runs (300 atoms): 205 to 308 s each on one H100.", "DD-r²SCAN relaxation and search for lower states of the perfect supercell, in the DFT code (300 atoms): 43 s on one H200.", "DD-r²SCAN relaxation and search for lower states, in the DFT code, 3 runs (300 atoms): 45 to 49 s each on one H100.", "r²SCAN relaxation and search for lower states of the perfect supercell, in the DFT code (300 atoms): 66 s on 16 vCPUs (AMD EPYC).", "r²SCAN relaxation and search for lower states, in the DFT code, 3 runs (300 atoms): 192 to 321 s each on 16 vCPUs (AMD EPYC 9755)."]}